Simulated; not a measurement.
{"formula": "In7RhGeO8", "space_group": "F-43m", "property": "phonon spectrum", "method": {"name": "harmonic phonons by finite displacements in r²SCAN", "program": "The DFT code for the forces and phonopy 4.13 for the interpolation, with our own scripts for the force constants and sums", "known_error": "In our tests of r²SCAN on insulators without moments, the highest optical frequency at Γ, without any longitudinal shift, was typically 1.3% from the measured one (91 crystals) and the entropy at 298 K 1.2% (62), with nine in ten within about 6 and 4%, but one soft polar mode was 30% too low."}, "notes": ["The force constants are from frozen waves at 3 distinct wavevectors, on a superlattice that is at least 14 Å across.", "The LO–TO splitting is from Born charges and ε∞ found by perturbation theory with r²SCAN.", "The sums over the modes are given whether or not the crystal survives to each temperature, and leave out anharmonicity and thermal expansion.", "An instability between the calculated wavevectors could be missed, as could a weak one to a uniform strain.", "The Debye temperature is that of a Debye spectrum with the same mean frequency, and can lie far from the usual one, which rests on the sound waves.", "The dispersion's lines are in the reciprocal axes of the conventional cell, and run from Γ up to the wave that doubles the primitive cell. A point with * is interpolated, which is least sure for the lowest branches, and can make a real mode imaginary. At ζ = 0 the longitudinal modes have their shift for that direction.", "The remaining notes are on the crystal's structure and ground state.", "The gap of an oxide of Zn, Cd, In or tetravalent Sn in r²SCAN is often half the real one."], "values": {"has_imaginary_modes": false, "highest_frequency_cm-1": 712, "optical_frequencies_at_gamma_cm-1": [61, 61, 61, 85, 85, 85, 97, 97, 97, 131, 131, 131, 169, 169, 186, 186, 186, 199, 199, 199, 239, 240, 240, 240, 273, 273, 273, 332, 332, 363, 363, 363, 388, 388, 388, 399, 399, 399, 434, 434, 438, 438, 438, 499, 661, 661, 661, 712], "frequencies_at_zone_boundary_cm-1": {"X": [61, 61, 63, 74, 74, 83, 83, 102, 109, 109, 109, 121, 137, 137, 145, 166, 166, 169, 171, 171, 177, 177, 185, 220, 255, 262, 262, 271, 271, 281, 320, 344, 350, 350, 357, 379, 379, 404, 406, 408, 408, 412, 440, 440, 448, 491, 494, 661, 661, 690, 711], "L": [63, 63, 64, 72, 72, 86, 86, 95, 104, 104, 115, 115, 124, 130, 139, 154, 165, 165, 177, 177, 185, 202, 202, 216, 241, 263, 263, 268, 268, 283, 332, 332, 348, 348, 383, 386, 388, 388, 410, 410, 417, 417, 440, 440, 450, 475, 502, 663, 663, 677, 711]}, "dispersion_cm-1": {"(ζ, 0, 0)": {"ζ = 0": [0, 0, 0, 61, 61, 61, 85, 85, 86, 97, 97, 97, 131, 131, 134, 169, 169, 186, 186, 198, 199, 199, 209, 239, 240, 240, 240, 273, 273, 278, 332, 332, 363, 363, 388, 388, 388, 389, 399, 399, 434, 434, 437, 438, 438, 487, 499, 661, 661, 673, 712], "ζ = 1/2*": [38, 38, 61, 70, 70, 86, 86, 90, 100, 104, 105, 105, 123, 129, 129, 168, 169, 177, 177, 187, 190, 190, 207, 220, 247, 252, 252, 272, 272, 281, 328, 338, 356, 356, 378, 384, 384, 396, 405, 405, 418, 424, 439, 439, 444, 487, 498, 661, 661, 680, 712], "ζ = 1": [61, 61, 63, 74, 74, 83, 83, 102, 109, 109, 109, 121, 137, 137, 145, 166, 166, 169, 171, 171, 177, 177, 185, 220, 255, 262, 262, 271, 271, 281, 320, 344, 350, 350, 357, 379, 379, 404, 406, 408, 408, 412, 440, 440, 448, 491, 494, 661, 661, 690, 711]}, "(ζ, ζ, 0)": {"ζ = 0": [0, 0, 0, 61, 61, 61, 85, 85, 86, 97, 97, 97, 131, 131, 134, 169, 169, 186, 186, 198, 199, 199, 209, 239, 240, 240, 240, 273, 273, 278, 332, 332, 363, 363, 388, 388, 388, 389, 399, 399, 434, 434, 437, 438, 438, 487, 499, 661, 661, 673, 712], "ζ = 1/2*": [57, 63, 67, 72, 73, 85, 94, 97, 97, 103, 110, 114, 120, 130, 137, 159, 165, 175, 177, 178, 184, 195, 202, 213, 245, 258, 263, 269, 273, 280, 329, 333, 347, 350, 377, 384, 390, 394, 402, 413, 418, 424, 440, 441, 448, 478, 495, 663, 663, 679, 711], "ζ = 1": [61, 61, 63, 74, 74, 83, 83, 102, 109, 109, 109, 121, 137, 137, 145, 166, 166, 169, 171, 171, 177, 177, 185, 220, 255, 262, 262, 271, 271, 281, 320, 344, 350, 350, 357, 379, 379, 404, 406, 408, 408, 412, 440, 440, 448, 491, 494, 661, 661, 690, 711]}, "(ζ, ζ, ζ)": {"ζ = 0": [0, 0, 0, 61, 61, 61, 85, 85, 86, 97, 97, 97, 131, 131, 134, 169, 169, 186, 186, 198, 199, 199, 209, 239, 240, 240, 240, 273, 273, 278, 332, 332, 363, 363, 388, 388, 388, 389, 399, 399, 434, 434, 437, 438, 438, 487, 499, 661, 661, 673, 712], "ζ = 1/4*": [42, 42, 62, 67, 67, 71, 85, 85, 96, 104, 104, 104, 120, 120, 143, 168, 168, 181, 181, 181, 199, 200, 200, 226, 240, 251, 251, 270, 270, 282, 332, 332, 356, 356, 386, 387, 388, 388, 403, 403, 427, 427, 439, 439, 443, 483, 500, 662, 662, 675, 712], "ζ = 1/2": [63, 63, 64, 72, 72, 86, 86, 95, 104, 104, 115, 115, 124, 130, 139, 154, 165, 165, 177, 177, 185, 202, 202, 216, 241, 263, 263, 268, 268, 283, 332, 332, 348, 348, 383, 386, 388, 388, 410, 410, 417, 417, 440, 440, 450, 475, 502, 663, 663, 677, 711]}}, "density_of_states": {"bin_width_cm-1": 40, "percent_of_modes": [0, 10, 13, 7, 13, 4, 10, 1, 8, 8, 10, 5, 3, 0, 0, 0, 5, 3]}, "mean_frequency_cm-1": 279, "mean_frequency_by_element_cm-1": {"In": 141, "Rh": 223, "Ge": 286, "O": 406}, "debye_temperature_of_the_mean_frequency_K": 535, "widest_gap_cm-1": 159, "branch_groups": [{"branches": 30, "range_cm-1": [0, 283], "kinetic_energy_percent": {"In": 68, "O": 16}}, {"branches": 15, "range_cm-1": [320, 450], "kinetic_energy_percent": {"O": 92}}, {"branches": 2, "range_cm-1": [475, 502], "kinetic_energy_percent": {"O": 95}}, {"branches": 2, "range_cm-1": [661, 665], "kinetic_energy_percent": {"O": 83, "Ge": 17}}, {"branches": 1, "range_cm-1": [673, 690], "kinetic_energy_percent": {"O": 83, "Ge": 16}}, {"branches": 1, "range_cm-1": [711, 712], "kinetic_energy_percent": {"O": 100}}], "zero_point_energy_meV_per_atom": 51.9, "vibrational_free_energy_meV_per_atom": {"50 K": 51, "100 K": 49, "200 K": 36, "298 K": 13, "600 K": -93, "1000 K": -291}, "vibrational_entropy_J_per_K_mol_atoms": {"50 K": 2.5, "100 K": 7.8, "200 K": 17.7, "298 K": 25.4, "600 K": 41.2, "1000 K": 53.5}, "isochoric_heat_capacity_J_per_K_mol_atoms": {"50 K": 4.9, "100 K": 10.7, "200 K": 17.7, "298 K": 20.9, "600 K": 23.7, "1000 K": 24.5}, "isochoric_specific_heat_at_298_K_J_per_g_K": 0.32, "mean_on_site_force_constant_N_per_m": {"In": 174, "Rh": 339, "Ge": 509, "O": 175}, "rms_displacement_along_one_axis_at_298_K_Å": {"In": 0.082, "Rh": 0.06, "Ge": 0.066, "O": 0.083}, "rms_displacement_along_one_axis_at_0_K_Å": {"In": 0.037, "Rh": 0.031, "Ge": 0.035, "O": 0.056}}, "structure": {"cell": {"a": 10.143}, "sites": [["In", "4a", 0, 0, 0], ["In", "24g", 0.4994, 0.25, 0.25], ["Rh", "4c", 0.25, 0.25, 0.25], ["Ge", "4b", 0.5, 0.5, 0.5], ["O", "16e", 0.6012, 0.6012, 0.6012], ["O", "16e", 0.8796, 0.8796, 0.8796]], "relaxed_in": "r²SCAN", "starting_structure": "a guess, made by putting other elements into another crystal's structure, and relaxing or resizing it with learned potentials"}, "ground_state": {"method": "r²SCAN", "program": "dft", "energy_above_hull_meV_per_atom": 0, "magnetic_order": "none"}, "notes_on_the_results": {"notes": ["The optical frequencies at Γ are without the shift of the longitudinal modes, which takes none above the highest.", "The zone's boundary is listed only where a wave doubles the cell. The softest mode there has 84% of its kinetic energy on In, and moves the atoms mostly across the wavevector. In moves furthest."]}, "run_times": {"this_property": ["r²SCAN single point (17 atoms, 128 k-points): 14 s on 4 vCPUs (AMD EPYC).", "r²SCAN single point, 29 runs: from 11 s (17 atoms, 128 k-points) to 39 s (34 atoms, 64 k-points) on 16 vCPUs, summing to 13 min.", "r²SCAN DFPT permittivity and Born charges with their ground state (17 atoms, 5×5×5 k-mesh, further k-points of its own for the field's response): 42 s on 16 vCPUs (AMD EPYC).", "phonopy, phonon spectrum and thermal properties from given force constants (17 atoms): 2 s on 4 vCPUs (AMD EPYC).", "phonopy, phonon density of states from given force constants (17 atoms): 2 s on 4 vCPUs (AMD EPYC).", "phonopy, phonon dispersion from given force constants (17 atoms): 1 s on 4 vCPUs (AMD EPYC).", "Together these used 3.8 vCPU-hours."]}}